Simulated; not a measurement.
{"reaction": "RhH(CO)4 + Ga(CH3)3 → Rh(CH3)(CO)4 + GaH(CH3)2", "what": "Exchange of ligands in the gas: H on Rh changes places with CH3 on the Ga of Ga(CH3)3.", "about": "One reaction of two uncharged molecules in the gas. The first is a precursor for atomic layer or chemical vapour deposition, a fragment of one or the product of its earlier exchanges, and the other a co-reactant, etchant, by-product or radical that it may meet. Such reactions run where doses overlap, and are only analogues of those on a surface. The reaction was listed by rule, so the same pair may react faster in another way, and its molecules may never have been made. Each is taken as a monomer, though some, such as BH3 and many of Al's, dimerise. Formulas show which atoms are joined, and no multiple bonds.", "method": {"program": "PySCF 2.15.1, in Gaussian basis sets with density fitting. Elements beyond Kr have scalar-relativistic core potentials, and lighter ones no relativity.", "search": "The learned potential OrbMol-v2 searched each molecule's shapes, conformers and spins. It sought the path from random guesses with the bonds half made, and by drawing the free molecules together, and followed each saddle down on both sides. Isomers of one complex are taken to interconvert freely.", "structures": "The lowest few forms of each molecule and the lowest path's saddles were relaxed in ωB97X-D3(BJ), in def2-TZVP with def2-SVP on C and H. So were that path's intermediates, and the reactants' complex and the deepest one where the potential binds them by over 34 kJ/mol, in one whole spin. That functional also gave the harmonic vibrations (by finite differences), the dipoles, the Mayer bond orders and the Hirshfeld charges, whose free atoms are spherical, spin-restricted Hartree–Fock ones.", "energies": "Single points on those structures in def2-TZVPD, with no counterpoise correction. ωB97M-V is the main method, and each molecule has the spin that is lowest in it. Open shells are unrestricted, and so is a singlet saddle, pair's complex or molecule with a partly filled d shell, where ωB97X-D3(BJ) finds that lower. Those states were tested for stability only in that functional, from which the others start. The d⁰ molecules of Cr, Ru and Os were tested too, unless a doubt says otherwise, but are taken as open shells only where all four functionals prefer that by 8 kJ/mol or more, since exact exchange favours it. Other singlet molecules are restricted and untested. r²SCAN has no exact exchange, and usually puts barriers too low. Spin–orbit coupling is left out, but for the levels of free O, OH and halogen atoms, which are from separate first-order PBE0 runs in our DFT code.", "CCSD(T)": "On restricted Hartree–Fock orbitals with a frozen core, in def2-TZVPP, plus MP2's change on going to def2-QZVPP. It isn't extrapolated to a complete basis. Transition metals' outer s and p shells, and the d shells of Ga to Br and In to I, are correlated in these valence bases with no counterpoise correction, which overbinds their saddles and complexes (by up to 26 kJ/mol, or 39%, in a few tests in MP2).", "thermal_terms": "Ideal gases at 1 bar, of rigid rotors with unscaled harmonic vibrations, each in one conformer. The entropy of modes under about 100 cm⁻¹ is damped by Grimme's formula. All the methods share these terms.", "rates": "Transition-state theory from the free reactants over each saddle, with Eckart's tunnelling. That is in series with their meeting, as hard spheres 5 Å across, and with the products' parting, by detailed balance with such a meeting (or for a single product, with its falling apart at kT/h). They're forward rates, in the limit of high pressure, with any complex in a steady state. An error of 10 kJ/mol changes one eightfold at 300 °C. The shared entropies' error can be tenfold too, and isn't in the spread."}, "known_errors": ["Against measurements on small molecules, ωB97M-V missed three of our five marks. Its reaction enthalpies are off by 7 kJ/mol on average (8%) in 27 cases with no transition metal, which passed, and by 20 (24%) in 14 with one, which missed. Its 16 rates of abstraction are off threefold on average, which passed. Its 12 other rates are off twentyfold, and their changes between like cases by 106%, which missed. The worst are its only two of transition metals: Ti(NMe2)4 with NH3 is ten million times too slow, for no known reason, and Fe(CO)4 with H2, which changes spin, 20,000 times too fast. Its 20 activation energies are off by 7 kJ/mol (42%), which missed. In that order CCSD(T), which lacks that Ti case, is off by 6%, 16%, elevenfold, eightfold and 21%. Four more cases have no calculated rate. Nearly all the rates are of silanes and germanes, and none is of Mo, W, Ru, Rh or Ir, nor of an exchange between centres, a silylation, an addition to an oxo or a transfer of O.", "In 47 random cases with a rate, most of them small, a separate search from other random starts gave one over ten times higher in 1 (2%), by 300,000 times, and over ten times lower in 2.", "DFT refines only the potential's lowest saddle for a stage, unless that fails. "], "molecules": {"RhH(CO)4": {"spin": "singlet", "reacting_bonds": ["Rh–H 1.58 Å, order 0.78"], "charges_e": ["Rh +0.16"], "dipole_D": 0.74, "symmetry_number": 3}, "Ga(CH3)3": {"spin": "singlet", "reacting_bonds": ["Ga–C 1.97 Å, order 1.03"], "charges_e": ["Ga +0.52"], "dipole_D": 0.0, "symmetry_number": 6}, "Rh(CH3)(CO)4": {"spin": "singlet", "reacting_bonds": ["Rh–C 2.13 Å, order 0.88"], "charges_e": ["Rh +0.21"], "dipole_D": 0.46, "symmetry_number": 3}, "GaH(CH3)2": {"spin": "singlet", "reacting_bonds": ["Ga–H 1.58 Å, order 0.94"], "charges_e": ["Ga +0.47"], "dipole_D": 0.68, "symmetry_number": 2}}, "reaction_enthalpy_at_298_K_kJ_mol": {"ωB97M-V": 65.0, "PW6B95-D3(BJ)": 61.2, "PBE0-D3(BJ)": 63.8, "r²SCAN-D4": 60.4, "CCSD(T)": 62.3, "range": "4.6 kJ/mol, 7% of their mean size", "signs": "agree"}, "of_which_zero_point_kJ_mol": 0.9, "reaction_entropy_at_298_K_J_mol_K": -5.8, "ωB97M-V_reaction_free_energy_at_1_bar_kJ_mol": {"100 °C": 66.9, "200 °C": 67.1, "300 °C": 67.2, "400 °C": 67.2}, "paths": [{"whole_spin": "singlet", "tries": 216, "path": "The lowest found. A lower one may exist.", "another_search": "Those tries were in two searches, of which the other found no path.", "stages": [{"saddle_between": "the reactants' complex and the products' complex, by descents in DFT", "imaginary_mode_cm-1": "164i", "enthalpy_over_the_free_reactants_at_298_K_kJ_mol": {"ωB97M-V": 169.2, "PW6B95-D3(BJ)": 160.4, "PBE0-D3(BJ)": 170.8, "r²SCAN-D4": 169.8, "range": "10.4 kJ/mol, 6% of their mean size", "signs": "agree"}, "of_which_zero_point_kJ_mol": 1.9, "entropy_at_298_K_J_mol_K": -182.9, "parting": ["Rh–H 2.71 Å, order 0.12", "Ga–C 2.15 Å, order 0.66"], "forming": ["Rh–C 2.73 Å, order 0.31", "Ga–H 1.65 Å, order 0.67"], "charge_on_the_first_reactants_atoms_e": 0.42, "structure_Å": "Rh 0.00 0.00 0.00; C 1.37 1.18 -0.77; O 2.14 1.86 -1.24; C -0.05 -0.98 -1.69; O -0.13 -1.55 -2.66; C -1.88 -0.45 0.34; O -2.97 -0.67 0.52; C 0.12 0.96 1.69; O 0.21 1.48 2.69; H 2.16 -1.32 -0.97; Ga 2.29 -1.72 0.62; C 0.43 -2.17 1.59; H 1.00 -2.78 2.31; H -0.23 -1.56 2.22; H -0.19 -2.88 1.02; C 3.25 -0.30 1.68; H 3.03 0.74 1.39; H 4.34 -0.43 1.58; H 3.01 -0.40 2.75; C 3.11 -3.54 0.66; H 4.09 -3.56 0.15; H 3.28 -3.86 1.71; H 2.46 -4.29 0.18"}]}], "rates": {"°C": [100, 200, 300, 400], "log10_rate_constant_cm3_per_molecule_and_s": {"ωB97M-V": [-39.7, -34.5, -31.0, -28.6], "PW6B95-D3(BJ)": [-38.4, -33.5, -30.2, -27.9], "PBE0-D3(BJ)": [-39.9, -34.6, -31.2, -28.7], "r²SCAN-D4": [-39.7, -34.5, -31.1, -28.6], "range": [1.5, 1.1, 1.0, 0.8]}, "ωB97M-V_log10_chance_per_collision": [-30.1, -24.9, -21.5, -19.1], "ωB97M-V_limited_at_300_°C_by": "a saddle", "ωB97M-V_tunnelling_factor_at_the_highest_saddle": [1.0, 1.0, 1.0, 1.0]}, "doubts": ["Some of these results are doubtful; see the notes after them."], "notes_on_the_results": {"doubts": ["Only one of the two searches found the lowest saddle, and it found no other near it. So this pair's saddles are easily missed, and a far lower one may exist."]}, "run_times": ["search over shapes, conformers and spins, with the learned potential OrbMol-v2, 4 runs (10 to 13 atoms): 16 to 55 s each on 4 vCPUs (Intel Xeon).", "ωB97X-D3(BJ) relaxations and vibrations, and single points in four functionals, in PySCF, 2 runs (10 to 13 atoms): 770 to 953 s each on 8 vCPUs (AMD EPYC).", "ωB97X-D3(BJ) relaxations and vibrations, and single points in four functionals, in PySCF, 2 runs (10 to 13 atoms): 181 to 341 s each on 4 vCPUs (Intel Xeon).", "search for a reaction's path, with the learned potential OrbMol-v2, 2 runs (23 atoms): 985 to 1,404 s each on 16 vCPUs (AMD EPYC).", "ωB97X-D3(BJ) saddle search and vibrations, and single points in four functionals, in PySCF (23 atoms): 9,212 s on 16 vCPUs (AMD EPYC).", "CCSD(T) in a triple-zeta basis, and MP2 in that and a quadruple-zeta one, in PySCF (10 atoms): 1,965 s on 16 vCPUs (AMD EPYC).", "CCSD(T) in a triple-zeta basis, and MP2 in that and a quadruple-zeta one, in PySCF, 2 runs (10 to 13 atoms): 109 to 567 s each on 8 vCPUs (Intel Xeon).", "CCSD(T) in a triple-zeta basis, and MP2 in that and a quadruple-zeta one, in PySCF (13 atoms): 3,852 s on 32 vCPUs (AMD EPYC)."]}